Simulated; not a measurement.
{"series": "Pairs of a vacancy of Zn with a defect on a site of Zn in wurtzite ZnO, at the charge +2", "what_changes": "the partner", "about": "These values are gathered from the members' own records, and the series may have further members that aren't given here. A pair of members is compared in the methods that have both. The methods disagree on it if two put it in opposite orders, each by more than any stated margin, and it's otherwise too close to tell if one is within that margin. Signs are counted likewise. A percentage is null where the mean size is within the margin. Agreement between methods doesn't show that they're right.", "quantities": [{"quantity": "the relaxation volume with the Fermi level tied to the conduction band's edge, in Å³", "methods_and_checks": ["Plane-wave PAW DFT, from supercells' stresses, with each method on its own lattice. Against measurements, and as a share of their mean size, HSE06 missed the volumes of 12 dopants in Si, Ge, GaAs and diamond by 20% on average, the pressure shifts of 16 levels in Si, Ge, GaAs and InP by 19%, and the traceless dipoles of 6 defects in Si and diamond by 26%, with every clear sign right. Most of those levels' shifts are largely the band's own. No other host was checked, and so no oxide or nitride."], "members": [{"member": "Si on a site of Zn", "HSE06": 9.5, "DD-r²SCAN": 8.9, "HSEsol": 7.6}, {"member": "Sn on a site of Zn", "HSE06": 18.1, "DD-r²SCAN": 14.4, "HSEsol": 13.5}], "agreement": {"margin": 0.7, "all methods": {"on_each_member's_sign": {"agree": 2, "disagree": 0}, "on_each_pair's_order": {"agree": 1, "disagree": 0}}, "DD-r²SCAN against HSE06": {"on_each_member's_sign": {"agree": 2, "disagree": 0}, "on_each_pair's_order": {"agree": 1, "disagree": 0}, "mean_difference": -2.15, "mean_absolute_difference_as_percent_of_the_mean_size": 15.6, "mean_absolute_difference_in_changes_between_members_as_percent_of_their_mean_size": 36.0}, "HSEsol against HSE06": {"on_each_member's_sign": {"agree": 2, "disagree": 0}, "on_each_pair's_order": {"agree": 1, "disagree": 0}, "mean_difference": -3.25, "mean_absolute_difference_as_percent_of_the_mean_size": 23.6, "mean_absolute_difference_in_changes_between_members_as_percent_of_their_mean_size": 31.4}}}]}